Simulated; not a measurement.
{"material": "Fm-3m LaH₂(110) on P4/nmm Bi₂OS₂(001)", "family": "metals on semiconductors and insulators", "design": {"substrate": "Bi2OS2", "film": "LaH2", "fit": 1}, "method": "One abrupt interface between two stoichiometric slabs in vacuum, at 0 K, with the film strained to the substrate. Indices are on the axes of each space group's standard setting. Each crystal was relaxed beforehand in r²SCAN+rVV10 in VASP. The learned potential PET-MAD ranked its faces and endings, and with D3 chose the arrangement, and but for magnetic metals and some other magnets set the film's thinning and inner displacements and each slab's far face, which DFT holds as they are. r²SCAN+rVV10 in our DFT code (PAW, 480 eV, dipole correction) relaxed up to 6 Å on each side of the interface, and the same atoms of each slab alone, for up to three pairs of endings. The values are those of the pair with the highest work of separation less the cost of its two cuts, which is the potential's less what the bare slabs gain in DFT. Band edges are those of the unstrained bulk crystals in HSE06, plus any spin–orbit shift, lined up by the atoms' potentials in each slab's middle, and followed to the interface along any field there. The spin–orbit shifts of Bi₂OS₂ are HSE06's own, on that build. They're how far the whole zone's edges move, against the mean potential, when the coupling is turned on.", "check_against_measurements": {"summary": "The barriers were compared with published measurements on 249 pairs, whatever face was measured and with a pair's two barriers related by its measured gap, and were 0.45 eV off for electrons and 0.53 for holes (root mean square), with the largest misses on wide gaps. Their differences between two substrates under one metal beat predicting none, though for electrons only narrowly without the gaps of over 5 eV, but those between two metals on one substrate didn't: they were 0.44 eV off against 0.38, though 70% of those measured at 0.2 eV or more had the right sign. The works were compared with those of 62 pairs, mostly from liquid drops on ceramics or glass and then raised by 28% (the median by which the solid metals' calculated surface energies exceed their liquids' measured surface tensions), and were 0.76 J/m² too high on average, most of all on nitrides, SiC and diamond, and their differences were worse than predicting none (1.04 against 0.54 J/m²). The dipole is unchecked. Where two metals' barriers were calculated to differ by 0.65 eV or more, the measured difference was typically a third of that, so a ranking of metals is the calculation's, and may not hold in real contacts. The 25 electron barriers that were calculated at 0.6 eV or less, with 1.5 eV or more for holes, were 0.5 eV too low on average. About a fifth of the library was added after this comparison: most of its magnets, ordered alloys and semimetals, every crystal of over 24 atoms, and those with Pr, Nd or a noble gas. Eleven electron barriers with those metals, seven of them Cr's, were then 0.77 eV off, or 0.43 without Cr on BN, which was 2.2 eV too low. Three more were stopped unfinished.", "properties": {"electron barrier": {"bar": "missed, with an error in a change of substrate of 0.63 eV, against a bar of 0.40 and 1.31 for predicting no change", "least_change_taken_as_resolved": "0.65 eV"}, "hole barrier": {"bar": "missed, with an error in a change of substrate of 0.80 eV, against a bar of 0.40 and 1.71 for predicting no change", "least_change_taken_as_resolved": "0.8 eV"}}, "failed": {"a barrier's change between two metals on one substrate": "an error of 0.44 eV, against a bar of 0.40 and 0.38 for predicting no change", "work of separation": "an error in a change of 1.04 J/m², against a bar of 0.45 and 0.54 for predicting no change"}}, "known_limit": "Against measurements of liquid metals on crystals with a gap, this method's works of separation did worse than predicting no change. They are those of ideal, clean faces, and can be many times the measured ones, above all on diamond, SiC and nitrides.", "warnings": ["Nothing tests how far the two crystals would react in time, or whether this interface could be grown. Other faces, endings or oxygen contents can give very different values."], "caution": "Some of these results are doubtful; see the notes after them.", "substrate": {"formula": "Bi2OS2", "space_group": "P4/nmm", "lattice_lengths_A": [3.951, 3.951, 13.92], "face": "(001)", "cells_in_the_ending": 1, "outer_planes_before_relaxing": "S, Bi at 0.4 Å, S at 2.9 Å", "on_the_relaxed_bare_face": "each element's outermost atom lies at a depth of 0.0 Å for S, 0.3 Å for Bi and 5.4 Å for O", "hse06_gap_eV": 0.66, "r2scan_rvv10_gap_without_spin_orbit_coupling_eV": 1.16, "spin_orbit_coupling_included": true, "bare_ionisation_energy_eV": 5.43, "bare_electron_affinity_eV": 4.77}, "film": {"formula": "LaH2", "space_group": "Fm-3m", "lattice_lengths_A": [5.651, 5.651, 5.651], "face": "(110)", "cells_in_the_ending": 1, "outer_planes_before_relaxing": "LaH₂, LaH₂ at 2.0 Å", "on_the_relaxed_bare_face": "each element's outermost atom lies at a depth of 0.0 Å for H and 0.2 Å for La", "note": "The lattice lengths are the unstrained crystal's, and the bare levels the strained film's.", "bare_work_function_eV": 1.83}, "fit": "2 cells of LaH₂(110) on 3 of Bi₂OS₂(001), with [1-10] along [100], in 46.8 Å² and 96 atoms; the film is strained by +4.9% and −1.1% in the plane and −1.3% along its normal", "values": {"electron_barrier_eV": null, "hole_barrier_eV": null, "work_of_separation_J_per_m2": 1.85, "shortest_distance_across_A": 2.8, "interface_dipole_eV": null}, "standard_errors": {"electron_barrier_eV": null, "hole_barrier_eV": null, "interface_dipole_eV": null}, "definitions": {"electron_barrier_eV": "The substrate's conduction edge less the Fermi level.", "hole_barrier_eV": "The Fermi level less the substrate's valence edge.", "work_of_separation_J_per_m2": "The energy to part the interface into two relaxed slabs, with the film still strained.", "shortest_distance_across_A": "The shortest distance between an atom of the substrate and one of the film.", "interface_dipole_eV": "How far joining raises the film's levels against the substrate's, from where a common vacuum level puts them.", "standard_errors": "Rough allowances for tied endings, a field in a slab, charge in r²SCAN's bands or a semimetal's gap on the k-mesh. They aren't statistical, and leave out the method's own error."}, "search": ["the learned potential PET-MAD, with D3's dispersion, relaxed 32 placings, and has a work of separation of 2.00 J/m² for this one", "Bi₂OS₂ ends, before relaxing and in one cell of its face, in S, Bi at 0.4 Å, S at 2.9 Å", "LaH₂ ends, before relaxing and in one cell of its face, in LaH₂, LaH₂ at 2.0 Å"], "other_endings": [], "bonding": "shortest distance across 2.80 Å (La–S, the film's atom first); contacts within 1.17 times their covalent radii and 0.7 Å of both atoms' shortest: La–S 12.8 per nm² at 2.80–2.93 Å", "structure": {"cell_A": [[3.951, 0.0, 0.0], [0.0, 11.852, 0.0], [0.0, 0.0, 50.4]], "symbols": "S Bi S Bi O O Bi S Bi S S Bi S Bi O O Bi S Bi S S Bi S Bi O O Bi S Bi S S Bi S Bi O O Bi S Bi S S Bi S Bi O O Bi S Bi S S Bi S Bi O O Bi S Bi S La H H La H H La H H La H H La H H La H H La H H La H H La H H La H H La H H La H H", "substrate_atoms": 60, "positions_from_the_learned_potential_A": [[0.0, 1.98, 6.62], [1.97, 0.0, 6.96], [1.98, 0.0, 9.45], [0.0, 1.98, 10.78], [0.0, 0.0, 12.04], [1.98, 1.98, 12.04], [1.98, 0.0, 13.29], [0.0, 1.98, 14.64], [0.0, 1.98, 17.15], [1.98, 0.0, 17.51], [0.0, 1.98, 20.49], [1.98, 0.0, 20.85], [1.98, 0.0, 23.35], [0.0, 1.98, 24.7], [0.0, 0.0, 25.96], [1.98, 1.98, 25.96], [1.98, 0.0, 27.21], [3.95, 1.98, 28.52], [0.0, 2.0, 31.02], [1.98, 11.74, 31.22], [0.0, 5.93, 6.62], [1.97, 3.95, 6.96], [1.98, 3.95, 9.45], [0.0, 5.93, 10.78], [0.0, 3.95, 12.04], [1.98, 5.93, 12.04], [1.98, 3.95, 13.29], [0.0, 5.93, 14.64], [0.0, 5.93, 17.15], [1.98, 3.95, 17.51], [0.0, 5.93, 20.49], [1.98, 3.95, 20.85], [1.98, 3.95, 23.35], [0.0, 5.93, 24.7], [0.0, 3.95, 25.96], [1.98, 5.93, 25.96], [1.98, 3.95, 27.21], [3.95, 5.93, 28.59], [3.92, 6.54, 31.01], [1.97, 3.84, 31.24], [0.0, 9.88, 6.62], [1.97, 7.9, 6.96], [1.98, 7.9, 9.45], [0.0, 9.88, 10.78], [0.0, 7.9, 12.04], [1.98, 9.88, 12.04], [1.98, 7.9, 13.29], [0.0, 9.88, 14.64], [0.0, 9.88, 17.15], [1.98, 7.9, 17.51], [0.0, 9.88, 20.49], [1.98, 7.9, 20.85], [1.98, 7.9, 23.35], [0.0, 9.88, 24.7], [0.0, 7.9, 25.96], [1.98, 9.88, 25.96], [1.98, 7.9, 27.21], [0.0, 9.88, 28.54], [0.01, 9.57, 31.0], [1.97, 8.24, 33.62], [0.0, 2.21, 43.53], [1.98, 0.85, 43.78], [1.97, 3.56, 43.78], [1.97, 5.17, 41.85], [3.95, 3.73, 41.79], [3.94, 0.68, 41.79], [0.0, 2.21, 39.83], [1.97, 0.7, 39.83], [1.97, 3.71, 39.82], [1.98, 5.16, 37.88], [3.95, 3.71, 37.84], [3.95, 0.72, 37.84], [3.95, 2.25, 35.86], [1.97, 0.76, 35.88], [1.97, 3.72, 35.84], [1.97, 5.25, 33.69], [3.94, 3.78, 34.03], [3.95, 0.7, 34.01], [0.0, 8.14, 43.53], [1.98, 6.78, 43.78], [1.97, 9.49, 43.78], [1.97, 11.1, 41.85], [3.95, 9.66, 41.79], [3.94, 6.61, 41.79], [0.0, 8.13, 39.83], [1.97, 6.63, 39.83], [1.97, 9.64, 39.82], [1.98, 11.12, 37.89], [3.95, 9.64, 37.86], [3.94, 6.65, 37.84], [3.95, 8.13, 35.73], [1.97, 6.61, 36.01], [1.97, 9.56, 36.13], [1.97, 11.07, 33.94], [3.95, 10.38, 35.02], [3.94, 6.13, 34.53]], "relaxed_positions_A": [[0.0, 1.98, 6.62], [1.97, 0.0, 6.96], [1.98, 0.0, 9.45], [0.0, 1.98, 10.78], [0.0, 0.0, 12.04], [1.98, 1.98, 12.04], [1.98, 0.0, 13.29], [0.0, 1.98, 14.64], [0.0, 1.98, 17.15], [1.98, 0.0, 17.51], [0.0, 1.98, 20.49], [1.98, 0.0, 20.85], [1.98, 0.0, 23.35], [0.0, 1.98, 24.7], [0.0, 0.0, 25.96], [1.98, 1.98, 25.96], [1.98, 0.0, 27.21], [3.95, 2.0, 28.54], [-0.0, 2.06, 31.05], [1.98, 11.89, 31.17], [0.0, 5.93, 6.62], [1.97, 3.95, 6.96], [1.98, 3.95, 9.45], [0.0, 5.93, 10.78], [0.0, 3.95, 12.04], [1.98, 5.93, 12.04], [1.98, 3.95, 13.29], [0.0, 5.93, 14.64], [0.0, 5.93, 17.15], [1.98, 3.95, 17.51], [0.0, 5.93, 20.49], [1.98, 3.95, 20.85], [1.98, 3.95, 23.35], [0.0, 5.93, 24.7], [0.0, 3.95, 25.96], [1.98, 5.93, 25.96], [1.98, 3.95, 27.21], [3.95, 5.95, 28.59], [3.9, 6.51, 31.0], [1.97, 3.97, 31.21], [0.0, 9.88, 6.62], [1.97, 7.9, 6.96], [1.98, 7.9, 9.45], [0.0, 9.88, 10.78], [0.0, 7.9, 12.04], [1.98, 9.88, 12.04], [1.98, 7.9, 13.29], [0.0, 9.88, 14.64], [0.0, 9.88, 17.15], [1.98, 7.9, 17.51], [0.0, 9.88, 20.49], [1.98, 7.9, 20.85], [1.98, 7.9, 23.35], [0.0, 9.88, 24.7], [0.0, 7.9, 25.96], [1.98, 9.88, 25.96], [1.98, 7.9, 27.21], [0.0, 9.89, 28.55], [0.03, 9.54, 31.0], [1.97, 8.14, 33.6], [0.0, 2.19, 43.51], [1.97, 0.83, 43.75], [1.97, 3.54, 43.76], [1.97, 5.15, 41.83], [3.94, 3.71, 41.77], [3.94, 0.66, 41.77], [-0.0, 2.19, 39.8], [1.97, 0.68, 39.8], [1.97, 3.69, 39.8], [1.97, 5.13, 37.88], [3.95, 3.69, 37.82], [3.95, 0.69, 37.82], [3.95, 2.21, 35.86], [1.97, 0.69, 35.83], [1.97, 3.71, 35.82], [1.97, 5.21, 33.74], [3.95, 3.73, 34.02], [3.95, 0.65, 34.01], [0.0, 8.12, 43.51], [1.97, 6.76, 43.75], [1.97, 9.47, 43.76], [1.97, 11.07, 41.83], [3.94, 9.64, 41.77], [3.94, 6.59, 41.77], [-0.0, 8.11, 39.8], [1.97, 6.61, 39.8], [1.97, 9.62, 39.8], [1.97, 11.1, 37.89], [3.95, 9.59, 37.85], [3.95, 6.63, 37.84], [3.95, 8.1, 35.73], [1.97, 6.65, 36.07], [1.97, 9.54, 36.12], [1.97, 11.01, 33.83], [3.95, 10.31, 34.88], [3.94, 5.97, 34.73]], "largest_force_eV_per_A": 0.051}, "notes_on_the_results": {"warnings": ["The joined cell has rearranged, moving an atom of S in Bi₂OS₂ by 2.2 Å and an atom of H in LaH₂ by 1.2 Å, and another search could end elsewhere.", "The comparison with measurements had no search of the whole zone, and took every spin–orbit shift from r²SCAN, so it doesn't test how the edges of Bi₂OS₂ are found here."], "why_null": "Values of electron_barrier_eV, hole_barrier_eV and interface_dipole_eV that aren't known to be sound are left out."}, "run_times": ["structure search with the learned potential PET-MAD and D3 (96 atoms): 165 s on 16 vCPUs (AMD EPYC).", "r²SCAN+rVV10 potentials and edges of a bulk crystal in our DFT code (10 atoms): 5 s on 16 vCPUs (AMD EPYC).", "HSE06 band edges of a bulk crystal in our DFT code (10 atoms): 9 s on 16 vCPUs (AMD EPYC).", "r²SCAN+rVV10 relaxation of a slab in our DFT code, 3 runs (36 to 96 atoms): 21 to 113 s each on 16 vCPUs (AMD EPYC).", "r²SCAN+rVV10 single point of a slab in our DFT code, 3 runs (36 to 96 atoms): 39 to 145 s each on 16 vCPUs (AMD EPYC).", "HSE06 band edges of Bi₂OS₂, at listed points and over the zone, in our DFT code (10 atoms): 23 s on 16 vCPUs (Intel Xeon).", "HSE06 band edges of Bi₂OS₂ over the zone, without and with spin–orbit coupling, each started from r²SCAN, in our DFT code (10 atoms): 63 s on 16 vCPUs (Intel Xeon)."]}